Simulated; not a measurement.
{"material": "amorphous Si₈₃Sr₁₇ oxynitride with 19% N", "family": "silicate, aluminate and oxynitride glasses", "design": {"Al": 0, "Mg": 0, "Sr": 17, "La": 0, "Y": 0, "Sc": 0, "Ta": 0, "Ti": 0, "nitrogen": 19}, "nominal_atomic_percent": {"Si": 31.07, "Sr": 6.36, "O": 50.68, "N": 11.89}, "method": "One small cell of this glass, which a learned potential quenched from the melt. r²SCAN in the DFT code relaxed the atoms without spin, in a cell whose volume the potential had set, and HSE06 was run on the result. A gap lies between a cell's highest filled and lowest empty levels at Γ, so tail and defect states count. The formation energy is from the elements' crystals and O₂ and N₂ molecules, with no correction. The quench is many orders of magnitude faster than any real melt's, and the glass has no hydrogen or pores, so a deposited film may be denser or lighter. This composition may crystallise, unmix or lose nitrogen when it is really melted.", "check_against_measurements": "None of these values has been checked against measurements.", "atoms_in_the_cell": {"N": 10, "O": 40, "Si": 25, "Sr": 5}, "shows_crystalline_order": false, "formation_energy_ev_per_atom": -2.551, "r2scan_gap_ev": 4.054, "hse06_gap_ev": 4.992, "relaxation": {"converged": true, "steps": 6, "energy_change_ev": -0.124, "largest_force_left_ev_per_angstrom": 0.053}, "structure_from_the_learned_potential": {"cubic_cell_side_angstrom": 10.401, "positions_angstrom": {"N": [[7.444, 1.325, 6.471], [4.74, 5.244, 6.562], [3.595, 3.562, 8.745], [1.295, 4.719, 9.048], [2.174, 4.095, 6.436], [6.785, 0.089, 0.664], [0.174, 6.443, 0.074], [2.15, 5.661, 1.467], [8.059, 2.206, 0.903], [5.974, 4.063, 8.862]], "O": [[8.547, 4.493, 2.333], [3.262, 8.833, 4.897], [4.533, 6.322, 9.043], [9.405, 3.12, 5.4], [7.224, 8.028, 10.154], [2.85, 5.399, 4.273], [3.332, 2.231, 2.517], [5.165, 2.244, 0.314], [5.263, 1.492, 8.228], [3.82, 9.982, 2.623], [8.336, 8.013, 3.648], [2.242, 7.441, 9.131], [9.075, 0.395, 4.375], [8.479, 3.507, 7.829], [7.79, 9.126, 5.937], [6.691, 6.769, 5.32], [2.224, 10.287, 6.825], [4.353, 3.296, 4.7], [3.89, 7.282, 2.789], [0.945, 10.014, 9.138], [0.142, 6.796, 7.546], [1.256, 2.035, 8.061], [7.336, 5.866, 7.646], [0.05, 3.617, 0.831], [0.295, 7.032, 2.834], [2.102, 0.687, 0.846], [7.018, 4.087, 5.738], [5.922, 2.225, 2.704], [1.43, 0.63, 3.37], [8.754, 0.326, 9.125], [4.938, 0.007, 6.228], [4.611, 8.802, 9.92], [6.46, 9.685, 8.302], [10.029, 0.021, 6.809], [1.366, 8.66, 1.102], [3.914, 8.336, 7.401], [5.776, 8.784, 3.995], [8.254, 4.765, 10.102], [4.517, 4.597, 2.445], [9.865, 0.093, 1.028]], "Si": [[8.458, 0.624, 0.225], [6.403, 1.69, 1.22], [3.351, 5.722, 2.718], [3.817, 7.765, 8.91], [3.519, 4.464, 5.533], [8.616, 0.208, 5.87], [8.098, 2.972, 6.307], [0.964, 6.421, 8.866], [6.226, 9.262, 9.926], [0.972, 0.466, 7.721], [1.05, 7.072, 1.429], [0.941, 10.067, 0.374], [6.425, 5.507, 6.262], [4.217, 8.704, 3.55], [4.569, 3.079, 3.1], [2.681, 0.757, 2.395], [8.764, 3.773, 0.934], [4.996, 2.719, 9.2], [7.153, 8.201, 4.671], [4.59, 4.913, 8.26], [7.55, 4.546, 8.649], [2.032, 3.521, 8.004], [6.1, 0.524, 7.273], [3.584, 9.514, 6.364], [1.016, 4.861, 0.33]], "Sr": [[0.257, 5.26, 5.448], [8.719, 8.353, 8.24], [9.956, 2.198, 3.224], [0.295, 9.075, 4.053], [8.273, 6.819, 1.596]]}}, "structure_relaxed_by_dft": {"cubic_cell_side_angstrom": 10.401, "positions_angstrom": {"N": [[7.456, 1.31, 6.495], [4.737, 5.227, 6.571], [3.597, 3.55, 8.7], [1.303, 4.735, 9.016], [2.16, 4.085, 6.402], [6.788, 0.111, 0.633], [0.178, 6.451, 0.049], [2.135, 5.689, 1.466], [8.069, 2.222, 0.831], [5.967, 4.078, 8.892]], "O": [[8.546, 4.476, 2.321], [3.297, 8.829, 4.915], [4.486, 6.314, 9.067], [9.403, 3.053, 5.439], [7.204, 8.026, 10.192], [2.863, 5.404, 4.262], [3.347, 2.209, 2.544], [5.153, 2.263, 0.336], [5.303, 1.513, 8.244], [3.819, 9.957, 2.625], [8.357, 7.976, 3.716], [2.222, 7.472, 9.089], [9.044, 0.351, 4.361], [8.452, 3.49, 7.862], [7.79, 9.129, 5.977], [6.693, 6.766, 5.345], [2.252, 10.295, 6.833], [4.38, 3.323, 4.679], [3.908, 7.276, 2.804], [0.947, 10.039, 9.124], [0.121, 6.802, 7.521], [1.249, 2.044, 8.036], [7.321, 5.864, 7.671], [0.068, 3.638, 0.82], [0.281, 7.067, 2.806], [2.122, 0.699, 0.846], [7.055, 4.1, 5.748], [5.968, 2.257, 2.694], [1.43, 0.604, 3.368], [8.724, 0.281, 9.062], [4.95, 0.02, 6.235], [4.589, 8.783, 9.952], [6.41, 9.653, 8.317], [10.059, 0.03, 6.766], [1.355, 8.676, 1.067], [3.947, 8.329, 7.409], [5.802, 8.774, 3.991], [8.281, 4.804, 10.106], [4.512, 4.59, 2.412], [9.864, 0.127, 0.969]], "Si": [[8.456, 0.629, 0.154], [6.415, 1.704, 1.201], [3.352, 5.718, 2.704], [3.805, 7.771, 8.919], [3.524, 4.469, 5.52], [8.619, 0.21, 5.871], [8.087, 2.955, 6.344], [0.959, 6.439, 8.836], [6.198, 9.249, 9.947], [0.979, 0.474, 7.704], [1.038, 7.1, 1.408], [0.951, 10.097, 0.355], [6.42, 5.497, 6.283], [4.237, 8.697, 3.562], [4.594, 3.079, 3.086], [2.683, 0.737, 2.399], [8.785, 3.79, 0.919], [4.986, 2.73, 9.21], [7.164, 8.199, 4.709], [4.591, 4.917, 8.273], [7.545, 4.551, 8.681], [2.036, 3.519, 7.979], [6.107, 0.513, 7.299], [3.607, 9.516, 6.379], [1.015, 4.883, 0.306]], "Sr": [[0.2, 5.246, 5.489], [8.651, 8.322, 8.27], [9.908, 2.157, 3.22], [0.325, 9.052, 4.109], [8.24, 6.811, 1.667]]}}, "run_times": ["a learned potential's quench at 7 K/ps in LAMMPS, 4 melts to a run, 4 runs (401 to 403 atoms): 2,801 to 2,922 s each on 4 vCPUs (Intel Xeon).", "a learned potential's quench of 6 small cells in LAMMPS (80 atoms): 290 s on 4 vCPUs (AMD EPYC).", "r²SCAN relaxation, 6 runs (80 to 85 atoms): 35 to 86 s each on 16 vCPUs (Intel Xeon).", "r²SCAN single point, 6 runs (80 to 85 atoms): 8 to 16 s each on 16 vCPUs (Intel Xeon).", "HSE06 single point, 6 runs (80 to 85 atoms): 19 to 34 s each on 16 vCPUs (Intel Xeon)."]}